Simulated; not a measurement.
{"series": "Ordered monolayers: R = octadecyl; bare Cu(100); 4.51 molecules per nm²", "what_changes": "the head", "about": "These values are gathered from the members' own records, and the series may have further members that aren't given here. A pair of members is compared in the methods that have both. The methods disagree on it if two put it in opposite orders, each by more than any stated margin, and it's otherwise too close to tell if one is within that margin. Signs are counted likewise. A percentage is null where the mean size is within the margin. Agreement between methods doesn't show that they're right.", "quantities": [{"quantity": "the energy of the equation, per molecule, in eV", "methods_and_checks": ["Plane-wave PAW DFT in VASP 6.6.1, at 0 K with no vibrations. rev-vdW-DF2 relaxed the structures, and r²SCAN+rVV10, optB88-vdW and BEEF-vdW are single points on those. These calculations missed our marks against measured monolayers, as their changes of work function are off by 69 to 87%, mostly too negative, and their energies are unchecked. A second, harder search of 55 random layers found a packing over 0.1 eV lower for 3 of them, by up to 0.3 eV (16%). It moved their changes of work function, which depend strongly on the packing, by about 0.14 eV (12%) on average, and by up to 1.6 eV."], "members": [{"member": "R–COOH → RCOO* + ½ H₂", "rev-vdW-DF2": -2.41, "r²SCAN+rVV10": -2.65, "optB88-vdW": -3.14, "BEEF-vdW": -2.01}, {"member": "R–C≡CH → RCC* + ½ H₂", "rev-vdW-DF2": -2.48, "r²SCAN+rVV10": -2.83, "optB88-vdW": -3.02, "BEEF-vdW": -1.65}, {"member": "R–NH₂ → RNH₂*", "rev-vdW-DF2": -2.11, "r²SCAN+rVV10": -2.25, "optB88-vdW": -2.75, "BEEF-vdW": -1.49}, {"member": "R–OH → RO* + ½ H₂", "rev-vdW-DF2": -1.89, "r²SCAN+rVV10": -2.09, "optB88-vdW": -2.56, "BEEF-vdW": -1.36}, {"member": "R–PO(OH)₂ → RPO₃* + H₂", "rev-vdW-DF2": -2.42, "r²SCAN+rVV10": -2.85, "optB88-vdW": -3.19, "BEEF-vdW": -1.71}, {"member": "R–PO(OH)₂ → RPO₃H* + ½ H₂", "rev-vdW-DF2": -3.2, "r²SCAN+rVV10": -3.55, "optB88-vdW": -3.99, "BEEF-vdW": -2.43}, {"member": "R–SH → RS* + ½ H₂", "rev-vdW-DF2": -2.89, "r²SCAN+rVV10": -3.18, "optB88-vdW": -3.46, "BEEF-vdW": -2.26}, {"member": "R–SO₃H → RSO₃* + ½ H₂", "rev-vdW-DF2": -2.83, "r²SCAN+rVV10": -3.17, "optB88-vdW": -3.6, "BEEF-vdW": -2.37}], "agreement": {"margin": 0.1, "all methods": {"on_each_member's_sign": {"agree": 8, "disagree": 0}, "on_each_pair's_order": {"agree": 23, "disagree": 2, "too_close_to_tell": 3}}, "r²SCAN+rVV10 against rev-vdW-DF2": {"on_each_member's_sign": {"agree": 8, "disagree": 0}, "on_each_pair's_order": {"agree": 24, "disagree": 0, "too_close_to_tell": 4}, "mean_difference": -0.292, "mean_absolute_difference_as_percent_of_the_mean_size": 11.6, "mean_absolute_difference_in_changes_between_members_as_percent_of_their_mean_size": 22.0}, "optB88-vdW against rev-vdW-DF2": {"on_each_member's_sign": {"agree": 8, "disagree": 0}, "on_each_pair's_order": {"agree": 24, "disagree": 0, "too_close_to_tell": 4}, "mean_difference": -0.685, "mean_absolute_difference_as_percent_of_the_mean_size": 27.1, "mean_absolute_difference_in_changes_between_members_as_percent_of_their_mean_size": 22.2}, "BEEF-vdW against rev-vdW-DF2": {"on_each_member's_sign": {"agree": 8, "disagree": 0}, "on_each_pair's_order": {"agree": 23, "disagree": 0, "too_close_to_tell": 5}, "mean_difference": 0.619, "mean_absolute_difference_as_percent_of_the_mean_size": 24.5, "mean_absolute_difference_in_changes_between_members_as_percent_of_their_mean_size": 35.5}}}, {"quantity": "the change of work function, in eV", "methods_and_checks": ["Plane-wave PAW DFT in VASP 6.6.1, at 0 K with no vibrations. rev-vdW-DF2 relaxed the structures, and r²SCAN+rVV10, optB88-vdW and BEEF-vdW are single points on those. These calculations missed our marks against measured monolayers, as their changes of work function are off by 69 to 87%, mostly too negative, and their energies are unchecked. A second, harder search of 55 random layers found a packing over 0.1 eV lower for 3 of them, by up to 0.3 eV (16%). It moved their changes of work function, which depend strongly on the packing, by about 0.14 eV (12%) on average, and by up to 1.6 eV."], "members": [{"member": "R–COOH → RCOO* + ½ H₂", "rev-vdW-DF2": -0.78, "r²SCAN+rVV10": -0.81, "optB88-vdW": -0.75, "BEEF-vdW": -0.6}, {"member": "R–C≡CH → RCC* + ½ H₂", "rev-vdW-DF2": -1.75, "r²SCAN+rVV10": -1.8, "optB88-vdW": -1.66, "BEEF-vdW": -1.63}, {"member": "R–NH₂ → RNH₂*", "rev-vdW-DF2": -2.66, "r²SCAN+rVV10": -2.73, "optB88-vdW": -2.67, "BEEF-vdW": -2.61}, {"member": "R–OH → RO* + ½ H₂", "rev-vdW-DF2": -1.52, "r²SCAN+rVV10": -1.52, "optB88-vdW": -1.49, "BEEF-vdW": -1.35}, {"member": "R–PO(OH)₂ → RPO₃* + H₂", "rev-vdW-DF2": -0.04, "r²SCAN+rVV10": 0.06, "optB88-vdW": 0.02, "BEEF-vdW": 0.21}, {"member": "R–PO(OH)₂ → RPO₃H* + ½ H₂", "rev-vdW-DF2": -0.85, "r²SCAN+rVV10": -0.86, "optB88-vdW": -0.81, "BEEF-vdW": -0.67}, {"member": "R–SH → RS* + ½ H₂", "rev-vdW-DF2": -1.91, "r²SCAN+rVV10": -1.96, "optB88-vdW": -1.84, "BEEF-vdW": -1.74}, {"member": "R–SO₃H → RSO₃* + ½ H₂", "rev-vdW-DF2": -1.17, "r²SCAN+rVV10": -1.2, "optB88-vdW": -1.14, "BEEF-vdW": -0.98}], "agreement": {"margin": 0.3, "all methods": {"on_each_member's_sign": {"agree": 7, "disagree": 0, "too_close_to_tell": 1}, "on_each_pair's_order": {"agree": 25, "disagree": 0, "too_close_to_tell": 3}}, "r²SCAN+rVV10 against rev-vdW-DF2": {"on_each_member's_sign": {"agree": 7, "disagree": 0, "too_close_to_tell": 1}, "on_each_pair's_order": {"agree": 25, "disagree": 0, "too_close_to_tell": 3}, "mean_difference": -0.0175, "mean_absolute_difference_as_percent_of_the_mean_size": 3.2, "mean_absolute_difference_in_changes_between_members_as_percent_of_their_mean_size": 5.8}, "optB88-vdW against rev-vdW-DF2": {"on_each_member's_sign": {"agree": 7, "disagree": 0, "too_close_to_tell": 1}, "on_each_pair's_order": {"agree": 25, "disagree": 0, "too_close_to_tell": 3}, "mean_difference": 0.0425, "mean_absolute_difference_as_percent_of_the_mean_size": 3.4, "mean_absolute_difference_in_changes_between_members_as_percent_of_their_mean_size": 3.7}, "BEEF-vdW against rev-vdW-DF2": {"on_each_member's_sign": {"agree": 7, "disagree": 0, "too_close_to_tell": 1}, "on_each_pair's_order": {"agree": 25, "disagree": 0, "too_close_to_tell": 3}, "mean_difference": 0.164, "mean_absolute_difference_as_percent_of_the_mean_size": 12.3, "mean_absolute_difference_in_changes_between_members_as_percent_of_their_mean_size": 6.6}}}]}